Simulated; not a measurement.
{"property": "cleavage with guests", "host": "Rh", "host_structure": "fcc", "plane": "(1 1 1)", "guest": "H between sites", "coverage": "15.99 per nm², which is 1 in 1 of the plane's own cells", "series": ["The cleavage of fcc Rh on (1 1 1), with guests between sites, 1 in 1 cell", "The cleavage of fcc Rh on (1 1 1), with H between sites"], "definition": "The guests lie in an ordered sheet at the cut. The work of separation is the energy to part the crystal at a cut, per unit area, and so is the sum of the two new faces' energies. The rigid one moves the two sides apart with no atom relaxed, and the traction is its slope with the opening. The relaxed work's change for each guest is the guest's energy on the new face less that in the crystal, which is the segregation energy in Rice and Wang's theory of embrittlement. A negative one weakens the crystal. The number of guests is fixed, as in a fast fracture, and every cell is neutral. The relaxed work takes them from their lowest form in the crystal to their lowest on a face, and the rigid one parts the crystal as it has relaxed around them. The rigid values are those of one cut. The cut one layer further along, or one that leaves the guests on the other half, can be weaker. Other defects of the same atoms in the crystal, such as a guest on a host atom's site, with that atom pushed out, weren't searched, and may be lower. The z axis is the plane's normal, so a slab's upper face is (1 1 1).", "method": "r²SCAN in VASP 6.6.1 (a patched build), on 7 sites that are 15.4 Å thick, in a cell of 2.69 × 2.69 Å at 60°, with about 12.5 Å of vacuum once they're apart. The learned potential PET-MAD ranked the plane's cuts, of which r²SCAN's lowest was taken, and searched the clean faces for a reconstruction in this cell. It then relaxed the guest from a grid over the faces and from just under them, and from the crystal's empty spheres near the cut, in 142 relaxations. r²SCAN relaxed the lowest forms, and every value and structure here is DFT's. In the crystal the plane's lattice and the cell's lean were held, and its height relaxed on the coarser mesh, so the traction at no opening isn't quite zero. The guest was given no moment of its own in its relaxations. In the guest's relaxations, the host's own atoms were given moments only on a face whose clean form has some. Proposed forms in which a layer peels off, or a whole dense plane of a clean face slides onto other sites, were left out, since in a metastable crystal they begin another phase. The slab's middle, with 1 of its atoms, was held as in the crystal. The rest was relaxed on 100 k-points, and the energy is on 289 k-points, with Methfessel–Paxton smearing of 0.16 eV and, where its faces differ, a dipole correction. A relaxation had that only if the slab has a gap and its two vacuum levels differ by over 1 eV. The closed cell has the same points in the plane, and its cut was opened by lengthening its third vector, with fewer points along that as it opens, which can move the curve's tail by up to 3% of the work. All values are from plane waves to 600 eV and the PAW datasets Rh_sv_GW and H_GW. Stresses were corrected for the basis's Pulay stress. Moments, parallel on each face, were tried on any d elements among the atoms that lose bonds. A magnetic state is given if it's over 4 meV lower, so where moments are just setting in, a traction can be too high by a few per cent of the peak. PBEsol, RPBE and r²SCAN+rVV10 repeated the key energies, and the traction at r²SCAN's peak, as single points on its structures, strained to their own lattices, but for r²SCAN+rVV10, which is on r²SCAN's. The other functionals had the starting moments of r²SCAN's magnetic states, and tried no others. Bader's charges are from critic2. Neighbours are listed out to 3.28 Å, or to 1.22 times the nearest one's distance if that is more, and gaps are those on the k-mesh. There is no spin–orbit coupling, zero-point motion or temperature.", "known_errors": "On the cases calculated so far, the main method passed its check against published measurements, most of them taken from abstracts or at second hand: against hydrogen's measured heats of adsorption on metals, less those of solution, the sign was right in 16 of 16. The size was off by 27% (0.19 eV) at the median of 16, and typically 1.3 times the measured one, and the order was right in 96% of the pairs whose measurements differ by over 30%. In a few tests, a finer k-mesh, a thicker slab or single points in a second code, our DFT code, moved a guest's change in the relaxed work by about 0.01 eV, or under 1% of its cell's work. A harder search of 9 random cases moved none by over 0.01 eV. Those forms are included, but a face, or a guest on a site, may have a lower one too. The changes in the rigid work and the traction depend far more on the guest's form, and on how it lies to the cut: with N in AlN, two equally low forms give the first as 0.0 and −1.0 eV. ", "change_in_the_relaxed_work_eV_per_guest": {"r2SCAN": -0.79, "PBEsol": -0.72, "RPBE": -0.69, "r2SCAN+rVV10": -0.79}, "agreement_on_that_change": "The methods agree on the sign. They span 0.1 eV, or 13% of their mean size.", "change_in_the_relaxed_work_percent": {"r2SCAN": -44.5, "PBEsol": -38.1, "RPBE": -47.0, "r2SCAN+rVV10": -38.0}, "change_in_the_rigid_work_eV_per_guest": {"r2SCAN": -0.59, "PBEsol": -0.57, "RPBE": -0.5, "r2SCAN+rVV10": -0.6}, "change_in_the_peak_traction_percent": {"r2SCAN": -26.4, "PBEsol": -23.1, "RPBE": -21.5, "r2SCAN+rVV10": -25.3}, "agreement_on_the_traction's_change": "The methods agree on the sign. They span 4.9 percentage points, or 20% of their mean size.", "relaxed_work_of_separation_J_per_m2": {"with_guests": {"r2SCAN": 2.51, "PBEsol": 3.02, "RPBE": 1.929, "r2SCAN+rVV10": 3.29}, "clean": {"r2SCAN": 4.53, "PBEsol": 4.89, "RPBE": 3.64, "r2SCAN+rVV10": 5.3}}, "peak_traction_GPa": {"with_guests": {"r2SCAN": 25.3, "PBEsol": 29.0, "RPBE": 23.2, "r2SCAN+rVV10": 27.6}, "clean": {"r2SCAN": 34.4, "PBEsol": 37.7, "RPBE": 29.6, "r2SCAN+rVV10": 36.9}}, "cut": {"bonds_broken_in_the_cell": "3 Rh–Rh of 2.69 Å", "outermost_atoms": "1 Rh on both faces", "gap_between_its_atomic_planes_ang": 2.19}, "perfect_crystal_r2SCAN": {"space_group": "Fm-3m (225)", "conventional_cell_to_which_the_indices_refer": {"a_ang": 3.8}, "atoms": [{"element": "Rh", "neighbours_ang": "12 Rh at 2.687", "bader_charge_e": 0.0}]}, "guest_in_the_crystal_r2SCAN": {"distance_from_the_cut's_middle_ang": 0.0, "neighbours_ang": "6 Rh at 1.970, 6 H at 2.687", "bader_charge_e": -0.08, "expansion_along_the_normal_ang": 0.26, "starts_on_the_coarser_mesh": [{"start": "one of the search's", "ended": "as the one given"}, {"start": "one of the search's", "energy_eV": 0.11, "distance_from_the_cut's_middle_ang": 0.38, "neighbours_ang": "1 Rh at 1.730, 3 Rh at 1.831, 6 H at 2.687, 6 Rh at 3.196, 3 Rh at 3.252"}, {"start": "a shake of the best", "energy_eV": 0.0}], "structure": {"cell_ang": [[2.687, 0.0, 0.0], [1.344, 2.327, 0.0], [-1.344, 0.776, 15.621]], "atoms_ang": ["Rh 1.358 0.717 1.281", "Rh 2.702 1.493 3.496", "Rh 4.046 2.268 5.682", "Rh 5.389 3.044 7.878", "Rh 6.733 3.820 10.075", "Rh 8.076 4.595 12.261", "Rh 9.420 5.371 14.475", "H 2.702 1.493 0.068"]}}, "guest_on_a_face_r2SCAN": {"face": "upper", "height_over_the_host's_outermost_atom_ang": 0.97, "neighbours_ang": "3 Rh at 1.830, 6 H at 2.687, 3 Rh at 3.251", "bader_charge_e": -0.14, "work_function_eV": {"upper_face": 5.25, "lower_face": 5.14}, "starts_on_the_coarser_mesh": [{"start": "one of the search's", "ended": "as the one given"}, {"start": "one of the search's", "energy_eV": 0.7, "face": "upper", "height_over_the_host's_outermost_atom_ang": -0.96, "neighbours_ang": "3 Rh at 1.825, 1 Rh at 2.117, 2 Rh at 2.131, 6 H at 2.687, 3 Rh at 3.249"}, {"start": "a shake of the best", "energy_eV": 0.0}], "structure": {"cell_ang": [[2.687, 0.0, 0.0], [1.344, 2.327, 0.0], [0.0, 0.0, 25.7]], "atoms_ang": ["Rh 1.343 0.778 6.299", "Rh 2.687 1.554 8.437", "Rh 4.031 2.329 10.623", "Rh 5.374 3.105 12.832", "Rh 6.718 3.881 15.033", "Rh 8.061 4.656 17.218", "Rh 9.405 5.432 19.438", "H 1.343 -0.774 20.409"]}}, "clean_slab_r2SCAN": {"work_function_eV": 5.14, "largest_move_from_the_crystal's_sites_ang": 0.05}, "rigid_opening_with_guests_r2SCAN": {"columns": ["opening_ang", "energy_J_per_m2", "traction_GPa"], "rows": ["0 | 0.0 | 1.05", "0.25 | 0.347 | 22.3", "0.45 | 0.835 | 25.3", "0.65 | 1.323 | 23.0", "0.9 | 1.833 | 17.6", "1.4 | 2.466 | 8.55", "2.2 | 2.87 | 2.78", "apart | 3.068 | –"]}, "rigid_opening_clean_r2SCAN": {"columns": ["opening_ang", "energy_J_per_m2", "traction_GPa"], "rows": ["0 | 0.0 | 0.08", "0.25 | 0.462 | 29.1", "0.45 | 1.119 | 34.4", "0.65 | 1.795 | 32.5", "0.9 | 2.538 | 26.6", "1.4 | 3.56 | 14.9", "2.2 | 4.276 | 4.76", "apart | 4.583 | –"]}, "run_times": ["r²SCAN relaxation of the crystal, in VASP (1 atoms): 168 s on 16 vCPUs (AMD EPYC).", "a search of cuts and their faces on the learned potential PET-MAD (7 atoms): 60 s on 16 vCPUs (Intel Xeon).", "r²SCAN relaxation of a slab, in VASP, 4 runs (7 to 8 atoms): 236 to 804 s each on 16 vCPUs (AMD EPYC, Intel Xeon).", "r²SCAN trial of moments, in VASP, 2 runs (7 atoms): 577 to 632 s each on 16 vCPUs (AMD EPYC).", "r²SCAN relaxation of a slab, from a shake, in VASP, 3 runs (7 to 8 atoms): 597 to 1,296 s each on 16 vCPUs (AMD EPYC).", "a search of faces in a wider cell on the learned potential PET-MAD (7 atoms): 57 s on 16 vCPUs (Intel Xeon).", "a search of a guest's sites on the learned potential PET-MAD (7 atoms): 45 s on 16 vCPUs (AMD EPYC).", "r²SCAN single point of the closed cell, in VASP, 3 runs (7 to 8 atoms): 249 to 624 s each on 16 vCPUs (AMD EPYC, Intel Xeon).", "r²SCAN single point of a slab, in VASP, 4 runs (7 to 8 atoms): 463 to 855 s each on 16 vCPUs (AMD EPYC, Intel Xeon).", "r²SCAN single point of a partly opened cut, in VASP, 12 runs (7 to 8 atoms): 165 to 1,506 s each on 16 vCPUs (AMD EPYC, Intel Xeon).", "PBEsol relaxation of the crystal, in VASP (1 atoms): 27 s on 16 vCPUs (AMD EPYC).", "PBEsol single point of the closed cell, in VASP, 2 runs (7 to 8 atoms): 90 to 653 s each on 16 vCPUs (Intel Xeon).", "PBEsol single point of a slab, in VASP, 4 runs (7 to 8 atoms): 119 to 172 s each on 16 vCPUs (AMD EPYC).", "PBEsol single point of a partly opened cut, in VASP, 2 runs (7 to 8 atoms): 110 to 161 s each on 16 vCPUs (AMD EPYC).", "RPBE relaxation of the crystal, in VASP (1 atoms): 35 s on 16 vCPUs (AMD EPYC).", "RPBE single point of the closed cell, in VASP, 2 runs (7 to 8 atoms): 105 to 188 s each on 16 vCPUs (AMD EPYC).", "RPBE single point of a slab, in VASP, 4 runs (7 to 8 atoms): 117 to 220 s each on 16 vCPUs (AMD EPYC, Intel Xeon).", "RPBE single point of a partly opened cut, in VASP, 2 runs (7 to 8 atoms): 122 to 1,005 s each on 16 vCPUs (AMD EPYC).", "r²SCAN+rVV10 single point of the closed cell, in VASP, 2 runs (7 to 8 atoms): 235 to 402 s each on 16 vCPUs (AMD EPYC, Intel Xeon).", "r²SCAN+rVV10 single point of a slab, in VASP, 4 runs (7 to 8 atoms): 249 to 488 s each on 16 vCPUs (AMD EPYC, Intel Xeon).", "r²SCAN+rVV10 single point of a partly opened cut, in VASP, 2 runs (7 to 8 atoms): 245 to 345 s each on 16 vCPUs (AMD EPYC, Intel Xeon).", "a search of a guest's sites under the faces on the learned potential PET-MAD (7 atoms): 30 s on 16 vCPUs (AMD EPYC).", "a search of a guest's sites in the crystal on the learned potential PET-MAD (7 atoms): 35 s on 16 vCPUs (Intel Xeon).", "r²SCAN relaxation of the crystal with its guest, in VASP, 2 runs (8 atoms): 236 to 395 s each on 16 vCPUs (AMD EPYC, Intel Xeon).", "r²SCAN relaxation of the crystal with its guest, from a shake, in VASP (8 atoms): 1,931 s on 16 vCPUs (Intel Xeon)."]}